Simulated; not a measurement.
{"film": "amorphous In–Ga oxide (In:Ga = 3:1)", "defect": "one F in place of an O", "series": "F atoms in place of O in amorphous In–Ga oxide (In:Ga = 3:1), from site to site", "method": "Plane-wave PAW DFT in our DFT code, at the one k-point (¼, ¼, ¼) and at the film's own fixed lattice. r²SCAN found the structures, with the middle of a smooth cutoff at 330 eV in the searches and then at 540 eV. HSE06, DD-PBE0 and HISS are single points at those structures, at 510 eV. DD-PBE0 has 1/ε∞ = 0.255 of exact exchange, by the film's calculated ε∞, and HISS is a double range-separated hybrid. An even number of electrons was relaxed without spin, and then tested for a lower magnetic state in r²SCAN, but not in the hybrids. \"HSE06, relaxed\" is no single point, but has each structure converged again in HSE06. At each charge DFT relaxed starting structures about the site. Where a first round of those gave a form of the wanted sort, with an even number of electrons, a learned potential proposed more. The lowest form of that sort was taken, which needn't be the lowest in the cell. Where hops were searched, it then settled, step by step, into any lower minimum that it reaches with its charge kept, either over less than 0.2 eV or, if that minimum is no hop away, by a way no higher than its lowest hop. The film wasn't annealed about it. At +1 it's the ion F⁻ at the chosen O's site, or within 2.5 Å of it. At −1, r²SCAN searched for a form that traps two further electrons on metals, of which one lies within 4.2 Å of that site or of the ion. Where there is none, or the level (+1/−1) lies over the conduction edge, it's a shallow donor as far as this search shows, and any such trap is at most metastable. Its starts had the ion at or beside its site, so that form and level are for an ion that has had no time to diffuse away. Parting into a neutral vacancy and a distant ion is often lower, and is estimated apart, where both were calculated. That adds the vacancy's formation energy to that of the added ion that is its cell's lowest in r²SCAN, with no interaction or barrier. Charge 0 wasn't searched, since all three traps of one electron that we tested gave it to the band in a larger cell. A hop moves the defect by over 1.5 Å, or changes which anions are bonded to each other. It keeps its charge all the way, and in r²SCAN has a barrier back of at least 0.15 eV. Ways on which the charge leaves for a band weren't aimed at, and don't count. A move of under 2.5 Å counts only if the ion both loses a metal and gains one. Changing places with an O was hardly searched. A hop may only cross the void that it's in, and leaving that can take several times as much, so the lowest doesn't show how mobile it is. Its hops were aimed at places between the film's atoms. Most leave its own site vacant, though an O may move in. Those by way of a second vacancy, which may be far lower, weren't searched. A hop's barrier is r²SCAN's highest saddle over the start, with no zero-point energy or correction for images. Where it has several, those within 0.1 eV of that one were tested too, and some lower ones, as where its prefactor is large. Its rate adds the waiting time over any of them that lengthens the wait by a quarter or more in some method. An untested one may still be the slowest. A rate is along that one way, and counts no time in any minimum but the start. A hop's end may fall further. A single hop may be undone, so these aren't the activation energies of diffusion. Climbing-image nudged elastic bands (NEBs) ran towards the likeliest neighbouring minima. A saddle was sought at each hump, and any that converged was relaxed down both sides, until saddles, or NEBs with no hump, joined the two ends, or a few rounds had run. The lowest hops found are given, with each sort of end in turn. Rates are from harmonic transition-state theory with quantum modes and no thermal expansion, times Skodje and Truhlar's tunnelling factor for a parabolic barrier. A prefactor is one saddle's rate divided by exp(−barrier/kT), so it includes the zero-point energy, which the barrier leaves out. Every method's rate has r²SCAN's prefactor, in which any other mode within 15 cm⁻¹ of zero counts as 15. The modes are the whole cell's, at the lower cutoff. Structures and charges are r²SCAN's. A way that was still unjoined after a few rounds of NEBs was dropped, unless those put it under every joined hop, in which case more were run. In, Ga and Zn count as bonded to O, F or N within 2.65, 2.35 and 2.5 Å, and to Cl within 0.35 more. Two anions are bonded within 2.1 Å, or 2.3 with Cl. A metal's count of O leaves out an added O₂. Its bond to O is broken or made if it passes that length by 0.15 Å on both sides.", "film's_making": "The film is modelled by 8 cubic, periodic and stoichiometric cells of 180 atoms, with no surface and no hydrogen of their own. A learned potential cooled each from a melt, at 10 K/ps from 1,900 to 700 K, at no pressure. r²SCAN relaxed the cells to zero pressure, though a cube keeps a shear stress of about 1 GPa, and aged them: it put a vacancy (neutral, and +2) or a proton at each O, or a hydride beside each metal atom, relaxed, undid that and relaxed again, and kept any form that was over 0.04 eV lower with no O–O or metal–metal bond. A wider search can still find lower ones. A sputtered or ALD film isn't made so, and its structure may differ.", "known_errors": "At 14 sites of seven such defects in two compositions, r²SCAN's search was repeated with about twice the starts and paths. Two, of F and Cl in an O's place, found lower starts and hadn't ended. Of the others' 14 lowest barriers, eight stayed within 0.05 eV, and six fell, by 3 to 23%, so a lower hop is often missed. Converged again in cells four times as large, in r²SCAN at the lower cutoff, 13 barriers moved by 0.06 eV (root mean square; 4% of their mean), and one of them by about 20%. Another, which moves 26 atoms, didn't converge there. At the same structures, 94 r²SCAN barriers, none of them O₂'s, differed in VASP by 0.05 eV (root mean square; 4% of their mean), and the oxide ion's by 9%. Against the RPA at the same structures, 131 barriers of F, Cl, N₂ and the oxide ion differed by 8% in r²SCAN, 4% in HSE06, 5% in DD-PBE0 and 14% in HISS (root mean squares, over their mean of 1.3 eV). These defects' prefactors weren't tested, and nor was the harmonic approximation.", "lab_check": "We know of no measured barrier or rate that is surely this defect's, so these values are unchecked.", "cell": {"atoms": "In54 Ga18 O108", "side_Å": 13.26, "film's_density_g/cm³": 6.51}, "site": "cell 7, site 149 (In2Ga2), an O that was chosen at random, apart from its cell's others", "charges": [{"charge": "+1", "start": {"it_is": "a fluoride ion", "its_anions": [{"atom": "F", "its_metals_(and_how_many_O_each_has)": "Ga at 1.85 Å (3 O), In at 2.36 Å (5 O), In at 2.63 Å (5 O)", "Bader_charge_e": -0.8}]}, "search": "18 relaxations at neighbouring places, 23 NEBs and 24 saddles, some of which may be the same", "hops": [{"hop": "F moves to another place", "its_move_Å": 3.4, "its_metals": {"kept": "none", "lost": "In2Ga", "gained": "InGa"}, "from_its_site_at_the_start_and_the_end_Å": [0.2, 3.3], "an_O_ends_within_1_Å_of_where_it_was": false, "saddles_on_the_way": 1, "film's_change": {"furthest_move": "F by 3.40 Å", "move_over_0.5_Å": "1 F, 6 O and 2 In", "bonds_broken": "4 In–O and 1 Ga–O", "bonds_made": "4 In–O and 1 Ga–O"}, "saddle": {"its_unstable_mode_moves_most": "F", "its_anions": [{"atom": "F", "its_metals_(and_how_many_O_each_has)": "Ga at 1.80 Å (4 O), In at 2.11 Å (5 O)", "Bader_charge_e": -0.79}], "atoms_within_3.5_Å_of_the_moving_F_xyz": "F 0.00 0.00 0.00; Ga 0.57 -1.12 -1.30; In -1.49 0.83 1.25; O 0.34 1.80 1.62; O 0.77 -2.30 0.56; O -0.77 -0.63 -2.45; O -2.10 1.61 -0.59; O 2.15 -0.25 -1.78; Ga 0.39 -1.79 2.33; O -1.23 -0.83 2.58; O -3.24 -0.73 0.57; In -2.69 0.39 -2.19", "imaginary_wavenumber_cm⁻¹": 78}, "end": {"it_is": "a fluoride ion", "its_anions": [{"atom": "F", "its_metals_(and_how_many_O_each_has)": "Ga at 1.85 Å (4 O), In at 2.25 Å (5 O)", "Bader_charge_e": -0.79}]}, "end_over_the_start_eV": {"r²SCAN": 1.05, "HSE06": 1.0, "DD-PBE0": 1.0, "HISS": 0.93, "HSE06, relaxed": 0.99}, "barrier_eV": {"r²SCAN": 1.5, "HSE06": 1.37, "DD-PBE0": 1.38, "HISS": 1.28, "HSE06, relaxed": 1.35}, "barrier's_range_across_methods": {"eV": 0.23, "percent_of_their_mean": 17}, "zero-point_change_eV": 0.04, "rates": {"100 °C": {"prefactor_THz": 6.6, "log10_of_the_rate_per_second": {"r²SCAN": -7.5, "HSE06": -5.7, "DD-PBE0": -5.8, "HISS": -4.4, "HSE06, relaxed": -5.4}, "range_in_decades": 3.1}, "250 °C": {"prefactor_THz": 8.7, "log10_of_the_rate_per_second": {"r²SCAN": -1.5, "HSE06": -0.3, "DD-PBE0": -0.3, "HISS": 0.7, "HSE06, relaxed": 0.0}, "range_in_decades": 2.2}, "400 °C": {"prefactor_THz": 9.7, "log10_of_the_rate_per_second": {"r²SCAN": 1.7, "HSE06": 2.7, "DD-PBE0": 2.7, "HISS": 3.4, "HSE06, relaxed": 2.9}, "range_in_decades": 1.7}}}], "barriers_of_the_other_hops_that_were_found,_in_r²SCAN_at_the_lower_cutoff_eV": [1.67, 2.25, 2.53, 2.86], "notes": ["The search also has a saddle that r²SCAN converged from a structure to which HSE06 had carried a higher one."]}], "note_on_the_runs": "A run of rough relaxations has up to four, with the time of all and the steps of the longest.", "run_times": ["rough r²SCAN relaxations of a search, in our DFT code, 5 runs (180 atoms): 514 to 1,749 s each on 4 vCPUs (AMD EPYC, Intel Xeon).", "rough r²SCAN bands, with their saddles and descents, in our DFT code, 23 runs (180 atoms): 326 to 14,633 s each on 4 vCPUs (AMD EPYC, Intel Xeon).", "r²SCAN saddle search and single point, in our DFT code, 2 runs (180 atoms): 271 to 363 s each on 8 vCPUs (AMD EPYC, Intel Xeon).", "HSE06 saddle search and single point, in our DFT code, 2 runs (180 atoms): 32 to 60 s each on one H100.", "a rough r²SCAN saddle and its descents, in our DFT code (180 atoms): 1,540 s on 4 vCPUs (Intel Xeon).", "single points in HSE06, DD-PBE0, HISS, with the search for lower states, in our DFT code, 2 runs (180 atoms): 40 to 70 s each on one H100.", "r²SCAN relaxation and single point, in our DFT code (180 atoms): 212 s on 8 vCPUs (AMD EPYC).", "HSE06 relaxation and single point, in our DFT code (180 atoms): 25 s on one H100.", "the whole cell's rough r²SCAN force constants, by finite differences, in our DFT code, 2 runs (180 atoms): 230 to 252 s each on one H100."]}